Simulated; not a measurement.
{"formula": "YTa3Se6", "space_group": "P6_322", "property": "Bader charges", "method": {"name": "r²SCAN, with Bader's analysis of the density", "program": "our DFT code", "known_error": "In our tests on over 100 crystals, our DFT code's and VASP's mean charges of an element differed by 0.01 e in the median, and by about 0.3 e at most, in perchlorates, where our DFT code's match a calculation with all the electrons."}, "notes": ["A Bader charge is not an oxidation state: in a salt it's usually smaller, and in an alloy it also counts how the atoms share the space.", "Our own script averages the atoms' charges, and gives any maximum of the density on a bond between two like atoms of a non-metal or metalloid to those atoms.", "The values leave out spin–orbit coupling.", "The remaining notes are on the crystal's structure and ground state.", "With spin–orbit coupling a gap in r²SCAN is usually too narrow, so it needn't be nearer the real one than the gap without."], "caution": "The crystal's structure or ground state is in some doubt; see the notes after the results.", "structure": {"cell": {"a": 6.035, "c": 14.357}, "sites": [["Y", "2c", "1/3", "2/3", 0.25], ["Ta", "2a", 0, 0, 0], ["Ta", "4f", "1/3", "2/3", 0.0014], ["Se", "12i", 0.0076, 0.334, 0.8843]], "relaxed_in": "r²SCAN", "starting_structure": "a guess, made by putting other elements into another crystal's structure, and relaxing or resizing it with learned potentials"}, "values": {"mean_charges_e": {"Y": 1.92, "Ta": 1.43, "Se": -1.04}, "mean_basin_volumes_Å3": {"Y": 15.7, "Ta": 14.9, "Se": 27.7}}, "ground_state": {"method": "r²SCAN", "program": "our DFT code", "energy_above_hull_meV_per_atom": 0, "magnetic_order": "none"}, "notes_on_the_results": {"notes": ["The remaining notes are on the crystal's structure and ground state.", "The ground state's band edges weren't searched for again with spin–orbit coupling, so its gap with that may be too wide.", "At its size, the gap in r²SCAN is typically 20 to 40% too narrow, by our tests, and can be under half the real one."]}, "run_times": {"this_property": ["Our DFT code, r²SCAN single point with Bader charges (20 atoms, 108 k-points): 1.7 min on 4 vCPUs (Intel Xeon)."]}}